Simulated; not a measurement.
{"material": "I4/mmm MoSi₂(001) on F-43m InSb(110)", "family": "metals on semiconductors and insulators", "design": {"substrate": "InSb", "film": "MoSi2", "fit": 1}, "method": "One abrupt interface between two stoichiometric slabs in vacuum, at 0 K, with the film strained to the substrate. Indices are on the axes of each space group's standard setting. Each crystal was relaxed beforehand in r²SCAN+rVV10 in VASP. The learned potential PET-MAD ranked its faces and endings, and with D3 chose the arrangement, and but for magnetic metals and some other magnets set the film's thinning and inner displacements and each slab's far face, which DFT holds as they are. r²SCAN+rVV10 in our DFT code (PAW, 480 eV, dipole correction) relaxed up to 6 Å on each side of the interface, and the same atoms of each slab alone, for up to three pairs of endings. The values are those of the pair with the highest work of separation less the cost of its two cuts, which is the potential's less what the bare slabs gain in DFT. Band edges are those of the unstrained bulk crystals in HSE06, plus any spin–orbit shift from r²SCAN in VASP, lined up by the atoms' potentials in each slab's middle, and followed to the interface along any field there.", "check_against_measurements": {"summary": "The barriers were compared with published measurements on 249 pairs, whatever face was measured and with a pair's two barriers related by its measured gap, and were 0.45 eV off for electrons and 0.53 for holes (root mean square), with the largest misses on wide gaps. Their differences between two substrates under one metal beat predicting none, though for electrons only narrowly without the gaps of over 5 eV, but those between two metals on one substrate didn't: they were 0.44 eV off against 0.38, though 70% of those measured at 0.2 eV or more had the right sign. The works were compared with those of 62 pairs, mostly from liquid drops on ceramics or glass and then raised by 28% (the median by which the solid metals' calculated surface energies exceed their liquids' measured surface tensions), and were 0.76 J/m² too high on average, most of all on nitrides, SiC and diamond, and their differences were worse than predicting none (1.04 against 0.54 J/m²). The dipole is unchecked. Where two metals' barriers were calculated to differ by 0.65 eV or more, the measured difference was typically a third of that, so a ranking of metals is the calculation's, and may not hold in real contacts. The 25 electron barriers that were calculated at 0.6 eV or less, with 1.5 eV or more for holes, were 0.5 eV too low on average. About a fifth of the library was added after this comparison: most of its magnets, ordered alloys and semimetals, every crystal of over 24 atoms, and those with Pr, Nd or a noble gas. Eleven electron barriers with those metals, seven of them Cr's, were then 0.77 eV off, or 0.43 without Cr on BN, which was 2.2 eV too low. Three more were stopped unfinished.", "properties": {"electron barrier": {"bar": "missed, with an error in a change of substrate of 0.63 eV, against a bar of 0.40 and 1.31 for predicting no change", "least_change_taken_as_resolved": "0.65 eV"}, "hole barrier": {"bar": "missed, with an error in a change of substrate of 0.80 eV, against a bar of 0.40 and 1.71 for predicting no change", "least_change_taken_as_resolved": "0.8 eV"}}, "failed": {"a barrier's change between two metals on one substrate": "an error of 0.44 eV, against a bar of 0.40 and 0.38 for predicting no change", "work of separation": "an error in a change of 1.04 J/m², against a bar of 0.45 and 0.54 for predicting no change"}}, "known_limit": "Against measurements of liquid metals on crystals with a gap, this method's works of separation did worse than predicting no change. They are those of ideal, clean faces, and can be many times the measured ones, above all on diamond, SiC and nitrides. Our DFT code often warns that a k-mesh, which is shifted off Γ, lacks the crystal's symmetry. For 107 bulk crystals with that warning, the HSE06 gaps were within 0.1 eV of VASP's. Its effect on the slabs is untested.", "warnings": ["Nothing tests how far the two crystals would react in time, or whether this interface could be grown. Other faces, endings or oxygen contents can give very different values."], "caution": "Some of these results are doubtful; see the notes after them.", "substrate": {"formula": "InSb", "space_group": "F-43m", "lattice_lengths_A": [6.528, 6.528, 6.528], "face": "(110)", "cells_in_the_ending": 1, "outer_planes_before_relaxing": "InSb, InSb at 2.3 Å", "on_the_relaxed_bare_face": "each element's outermost atom lies at a depth of 0.0 Å for Sb and 0.8 Å for In", "hse06_gap_eV": 0.09, "r2scan_rvv10_gap_without_spin_orbit_coupling_eV": 0.09, "spin_orbit_coupling_included": true, "bare_ionisation_energy_eV": 4.59, "bare_electron_affinity_eV": 4.5}, "film": {"formula": "MoSi2", "space_group": "I4/mmm", "lattice_lengths_A": [3.198, 3.198, 7.817], "face": "(001)", "cells_in_the_ending": 1, "outer_planes_before_relaxing": "Si, Mo at 1.3 Å, Si at 2.6 Å", "on_the_relaxed_bare_face": "each element's outermost atom lies at a depth of 0.0 Å for Si and 1.2 Å for Mo", "note": "The lattice lengths are the unstrained crystal's, and the bare levels the strained film's.", "bare_work_function_eV": 4.6}, "fit": "6 cells of MoSi₂(001) on 2 of InSb(110), with [100] along [001], in 60.3 Å² and 94 atoms; the film is strained by +2.1% and −3.8% in the plane and +0.7% along its normal", "values": {"electron_barrier_eV": -0.2, "hole_barrier_eV": 0.29, "work_of_separation_J_per_m2": 1.19, "shortest_distance_across_A": 2.62, "interface_dipole_eV": 0.29}, "standard_errors": {"electron_barrier_eV": 0.2, "hole_barrier_eV": 0.2, "interface_dipole_eV": 0.2}, "definitions": {"electron_barrier_eV": "The substrate's conduction edge less the Fermi level.", "hole_barrier_eV": "The Fermi level less the substrate's valence edge.", "work_of_separation_J_per_m2": "The energy to part the interface into two relaxed slabs, with the film still strained.", "shortest_distance_across_A": "The shortest distance between an atom of the substrate and one of the film.", "interface_dipole_eV": "How far joining raises the film's levels against the substrate's, from where a common vacuum level puts them.", "standard_errors": "Rough allowances for tied endings, a field in a slab, charge in r²SCAN's bands or a semimetal's gap on the k-mesh. They aren't statistical, and leave out the method's own error."}, "search": ["the learned potential PET-MAD, with D3's dispersion, relaxed 32 placings, and has a work of separation of 1.13 J/m² for this one", "InSb ends, before relaxing and in one cell of its face, in InSb, InSb at 2.3 Å", "MoSi₂ ends, before relaxing and in one cell of its face, in Si, Mo at 1.3 Å, Si at 2.6 Å"], "other_endings": [], "bonding": "shortest distance across 2.62 Å (Si–In, the film's atom first); contacts within 1.17 times their covalent radii and 0.7 Å of both atoms' shortest: Si–In 3.3 per nm² at 2.62 Å, Si–Sb 5.0 per nm² at 2.64–2.77 Å", "structure": {"cell_A": [[0.0, 6.528, 0.0], [-9.231, 0.0, 0.0], [0.0, 0.0, 48.0]], "symbols": "In Sb In Sb In Sb In Sb In Sb In Sb In Sb In Sb In Sb In Sb In Sb In Sb In Sb In Sb In Sb In Sb In Sb In Sb In Sb In Sb Si Mo Si Si Mo Si Si Mo Si Si Mo Si Si Mo Si Si Mo Si Si Mo Si Si Mo Si Si Mo Si Si Mo Si Si Mo Si Si Mo Si Si Mo Si Si Mo Si Si Mo Si Si Mo Si Si Mo Si Si Mo Si", "substrate_atoms": 40, "positions_from_the_learned_potential_A": [[-2.31, 3.73, 7.97], [-4.62, 5.1, 7.15], [-4.61, 6.47, 9.65], [-2.3, 1.58, 9.74], [-2.31, 3.26, 12.02], [-4.62, 4.9, 12.02], [-4.62, 0.0, 14.33], [-2.31, 1.63, 14.33], [-2.31, 3.26, 16.63], [-4.62, 4.9, 16.63], [-4.62, 0.0, 18.94], [-2.31, 1.63, 18.94], [-2.31, 3.26, 21.25], [-4.62, 4.9, 21.25], [-4.62, 0.0, 23.56], [-2.31, 1.63, 23.56], [-2.32, 3.31, 25.82], [-4.64, 4.87, 25.83], [-4.45, 6.42, 28.17], [-2.31, 1.9, 28.28], [-6.93, 3.73, 7.97], [-9.23, 5.1, 7.15], [-9.22, 6.47, 9.65], [-6.92, 1.58, 9.74], [-6.92, 3.26, 12.02], [0.0, 4.9, 12.02], [0.0, 0.0, 14.33], [-6.92, 1.63, 14.33], [-6.92, 3.26, 16.63], [0.0, 4.9, 16.63], [0.0, 0.0, 18.94], [-6.92, 1.63, 18.94], [-6.92, 3.26, 21.25], [0.0, 4.9, 21.25], [0.0, 0.0, 23.56], [-6.92, 1.63, 23.56], [-6.93, 3.21, 25.9], [-9.22, 4.86, 25.83], [-0.17, 6.43, 28.16], [-6.92, 1.42, 28.09], [-0.77, 2.29, 40.85], [-2.31, 0.66, 39.59], [-0.77, 2.3, 38.34], [-8.46, 3.93, 37.03], [-0.77, 2.3, 35.75], [-2.31, 0.67, 34.47], [-0.77, 2.31, 33.17], [-2.31, 0.66, 31.94], [-0.85, 2.3, 30.62], [-6.92, 2.29, 40.85], [-8.46, 0.66, 39.59], [-6.92, 2.3, 38.34], [-5.39, 3.93, 37.03], [-6.93, 2.3, 35.75], [-8.46, 0.67, 34.46], [-6.92, 2.3, 33.15], [-8.47, 0.67, 31.9], [-6.93, 2.29, 30.57], [-3.84, 2.29, 40.85], [-5.38, 0.66, 39.59], [-3.85, 2.3, 38.34], [-2.31, 3.93, 37.03], [-3.85, 2.3, 35.75], [-5.39, 0.67, 34.46], [-3.85, 2.3, 33.17], [-5.38, 0.67, 31.9], [-3.77, 2.3, 30.62], [-0.77, 5.56, 40.85], [-2.31, 3.93, 39.59], [-0.77, 5.56, 38.34], [-8.46, 0.67, 37.03], [-0.77, 5.56, 35.75], [-2.31, 3.94, 34.47], [-0.76, 5.56, 33.16], [-2.31, 3.95, 31.92], [-0.8, 5.55, 30.57], [-6.92, 5.56, 40.85], [-8.46, 3.93, 39.59], [-6.92, 5.56, 38.34], [-5.39, 0.67, 37.03], [-6.93, 5.56, 35.75], [-8.46, 3.93, 34.45], [-6.92, 5.55, 33.14], [-8.47, 3.91, 31.86], [-6.92, 5.56, 30.64], [-3.84, 5.56, 40.85], [-5.38, 3.93, 39.59], [-3.85, 5.56, 38.34], [-2.31, 0.67, 37.03], [-3.85, 5.56, 35.75], [-5.39, 3.93, 34.45], [-3.86, 5.56, 33.16], [-5.38, 3.91, 31.86], [-3.81, 5.55, 30.57]], "relaxed_positions_A": [[-2.31, 3.73, 7.97], [-4.62, 5.1, 7.15], [-4.61, 6.47, 9.65], [-2.3, 1.58, 9.74], [-2.31, 3.26, 12.02], [-4.62, 4.9, 12.02], [-4.62, 0.0, 14.33], [-2.31, 1.63, 14.33], [-2.31, 3.26, 16.63], [-4.62, 4.9, 16.63], [-4.62, 0.0, 18.94], [-2.31, 1.63, 18.94], [-2.31, 3.26, 21.25], [-4.62, 4.9, 21.25], [-4.62, 0.0, 23.56], [-2.31, 1.63, 23.56], [-2.31, 3.29, 25.83], [-4.63, 4.86, 25.83], [-4.45, 6.35, 28.2], [-2.31, 1.91, 28.32], [-6.93, 3.73, 7.97], [-9.23, 5.1, 7.15], [-9.22, 6.47, 9.65], [-6.92, 1.58, 9.74], [-6.92, 3.26, 12.02], [0.0, 4.9, 12.02], [0.0, 0.0, 14.33], [-6.92, 1.63, 14.33], [-6.92, 3.26, 16.63], [0.0, 4.9, 16.63], [0.0, 0.0, 18.94], [-6.92, 1.63, 18.94], [-6.92, 3.26, 21.25], [0.0, 4.9, 21.25], [0.0, 0.0, 23.56], [-6.92, 1.63, 23.56], [-6.92, 3.21, 25.91], [-9.21, 4.86, 25.82], [-0.16, 6.35, 28.2], [-6.92, 1.42, 28.11], [-0.76, 2.3, 40.92], [-2.3, 0.67, 39.66], [-0.77, 2.3, 38.41], [-8.46, 3.94, 37.1], [-0.77, 2.3, 35.82], [-2.31, 0.67, 34.53], [-0.77, 2.31, 33.21], [-2.31, 0.66, 31.99], [-0.89, 2.33, 30.67], [-6.92, 2.3, 40.92], [-8.46, 0.67, 39.66], [-6.92, 2.3, 38.41], [-5.38, 3.94, 37.1], [-6.92, 2.3, 35.82], [-8.46, 0.67, 34.51], [-6.92, 2.3, 33.18], [-8.47, 0.69, 31.92], [-6.92, 2.29, 30.6], [-3.84, 2.3, 40.92], [-5.38, 0.67, 39.66], [-3.84, 2.3, 38.41], [-2.31, 3.94, 37.1], [-3.85, 2.3, 35.82], [-5.39, 0.67, 34.51], [-3.85, 2.31, 33.21], [-5.37, 0.69, 31.92], [-3.72, 2.33, 30.67], [-0.76, 5.56, 40.92], [-2.3, 3.93, 39.66], [-0.77, 5.57, 38.41], [-8.46, 0.67, 37.1], [-0.77, 5.57, 35.82], [-2.31, 3.94, 34.53], [-0.75, 5.57, 33.2], [-2.31, 3.99, 31.97], [-0.78, 5.56, 30.62], [-6.92, 5.56, 40.92], [-8.46, 3.93, 39.66], [-6.92, 5.57, 38.41], [-5.38, 0.67, 37.1], [-6.92, 5.57, 35.82], [-8.46, 3.94, 34.51], [-6.92, 5.56, 33.17], [-8.48, 3.9, 31.89], [-6.92, 5.53, 30.67], [-3.84, 5.56, 40.92], [-5.38, 3.93, 39.66], [-3.84, 5.57, 38.41], [-2.31, 0.67, 37.1], [-3.85, 5.57, 35.82], [-5.39, 3.94, 34.51], [-3.86, 5.57, 33.2], [-5.37, 3.9, 31.89], [-3.83, 5.56, 30.62]], "largest_force_eV_per_A": 0.047}, "notes_on_the_results": {"warnings": ["r²SCAN inverts InSb's bands, at least with spin–orbit coupling, so its shifts are those of its p and s levels at Γ, which were told apart once beforehand. Its edges are less sure for that.", "The Fermi level has reached r²SCAN's own conduction band, whose carriers hold it back, so the barriers are less sure. The edges are read just behind the relaxed atoms.", "A negative barrier's size isn't reliable, since the edges were corrected after the charge had settled, and the k-mesh misses the band's extremum. It means that there is little or no barrier, and that the other is about the gap."]}, "run_times": ["structure search with the learned potential PET-MAD and D3 (94 atoms): 119 s on 16 vCPUs (AMD EPYC).", "r²SCAN+rVV10 potentials and edges of a bulk crystal in our DFT code (2 atoms): 5 s on 16 vCPUs (AMD EPYC).", "HSE06 band edges of a bulk crystal in our DFT code (2 atoms): 6 s on 16 vCPUs (AMD EPYC).", "r²SCAN+rVV10 relaxation of a slab in our DFT code, 3 runs (40 to 94 atoms): 70 to 278 s each on 16 vCPUs (Intel Xeon).", "r²SCAN+rVV10 single point of a slab in our DFT code, 3 runs (40 to 94 atoms): 77 to 374 s each on 16 vCPUs (Intel Xeon)."]}